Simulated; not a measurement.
{"formula": "Zr(SeO3)2", "space_group": "P2_1/c", "property": "Bader charges", "method": {"name": "r²SCAN, with Bader's analysis of the density", "program": "our DFT code", "known_error": "In our tests on over 100 crystals, our DFT code's and VASP's mean charges of an element differed by 0.01 e in the median, and by about 0.3 e at most, in perchlorates, where our DFT code's match a calculation with all the electrons."}, "notes": ["A Bader charge is not an oxidation state: in a salt it's usually smaller, and in an alloy it also counts how the atoms share the space.", "Our own script averages the atoms' charges, and gives any maximum of the density on a bond between two like atoms of a non-metal or metalloid to those atoms.", "The remaining notes are on the crystal's structure and ground state.", "The gap in r²SCAN is typically 20 to 30% too narrow, by our tests."], "structure": {"cell": {"a": 5.002, "b": 8.705, "c": 7.029, "beta": 110.5}, "sites": [["Zr", "2a", 0, 0, 0], ["Se", "4e", 0.349, 0.1318, 0.662], ["O", "4e", 0.108, 0.0411, 0.7421], ["O", "4e", 0.2375, 0.1832, 0.156], ["O", "4e", 0.3604, 0.641, 0.6215]], "relaxed_in": "r²SCAN", "starting_structure": "a guess, made by putting other elements into another crystal's structure, and relaxing or resizing it with learned potentials"}, "values": {"mean_charges_e": {"Zr": 2.77, "Se": 2.17, "O": -1.19}, "mean_basin_volumes_Å3": {"Zr": 10.2, "Se": 16.5, "O": 16.7}}, "ground_state": {"method": "r²SCAN", "program": "our DFT code", "energy_above_hull_meV_per_atom": 0, "magnetic_order": "none"}, "run_times": {"this_property": ["Our DFT code, r²SCAN single point with Bader charges (18 atoms, 144 k-points): 14 s on 16 vCPUs (AMD EPYC)."]}}